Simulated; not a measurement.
{"formula": "Ag2Nb4O7(SeO3)4", "space_group": "P-1", "property": "orbital make-up of the electronic states", "method": {"name": "r²SCAN, with Löwdin's projections of the states", "program": "our DFT code", "known_error": "In our tests on 61 crystals, our DFT code and VASP agreed within 0.05 eV on a centre and 1 point on a share nine times in ten, but another choice of orbitals often changes a share by 10 to 60% of itself, and typically moves a centre by 0.1 eV, or by 0.3 for an early metal's d and 0.7 for a metal's p."}, "notes": ["Our DFT code projects the states on free atoms' orbitals, made orthogonal by Löwdin's method, and our own script averages over energy, so counts and shares are approximate.", "A shell's centre is the mean energy of the middle 80% of its filled states, over all its element's atoms, and its marks are the means around their 10% and 90% points. Its count includes its share of the bonds, so a formally empty shell has one too.", "What a shell has below the lowest energy that is counted, as in the 2s bands of N, O and F, is left out, so its count can be short.", "Energies are from the valence-band top, and states are counted down to −12 eV. A shell may have gaps between its marks, so its centre is a mean and needn't be a level. Weight in a distant band can pull a mark far out, and the centre too.", "The shares of the highest filled and the lowest empty state are means over any states that are degenerate with them. Those within 0.3 eV can differ, since a flatter band nearby can outweigh that state.", "The rest of the states lies in shells that aren't named, such as most elements' outer s, or in no orbital, as between the atoms. Most metals' empty p shells aren't projected on, so their neighbours' counts and shares take in part of that weight.", "These states are calculated without spin–orbit coupling, which would split Se 4p.", "The remaining notes are on the crystal's structure and ground state.", "r²SCAN puts Cu's and Ag's filled d levels too high, so such a compound's gap is typically 0.8 to 1.5 eV too narrow, and can close."], "values": {"filled_shells": {"Ag 4d": {"electrons_per_atom": 9.9, "centre_eV": -1.19, "lower_mark_eV": -2.8, "upper_mark_eV": -0.3}, "Nb 4d": {"electrons_per_atom": 2.5, "centre_eV": -4.56, "lower_mark_eV": -6.9, "upper_mark_eV": -2.7}, "Se 4p": {"electrons_per_atom": 2.1, "centre_eV": -5.73, "lower_mark_eV": -7.1, "upper_mark_eV": -2.0}, "O 2p": {"electrons_per_atom": 4.8, "centre_eV": -3.49, "lower_mark_eV": -6.6, "upper_mark_eV": -1.5}}, "shares_within_0.3_eV_of_the_valence_band_top_percent": {"Ag 4d": 60, "O 2p": 34, "Se 4p": 2, "Nb 4d": 1, "the rest": 3}, "shares_within_0.3_eV_of_the_conduction_band_bottom_percent": {"Nb 4d": 78, "O 2p": 11, "Se 4p": 5, "the rest": 6}, "shares_of_the_highest_filled_state_percent": {"Ag 4d": 62, "O 2p": 34, "Se 4p": 1, "the rest": 3}, "shares_of_the_lowest_empty_state_percent": {"Nb 4d": 75, "Se 4p": 6, "O 2p": 6, "the rest": 12}}, "structure": {"cell": {"a": 3.951, "b": 10.208, "c": 10.978, "alpha": 73.55, "beta": 89.85, "gamma": 81.72}, "sites": [["Ag", "2i", 0.3037, 0.5556, 0.365], ["Nb", "2i", 0.0703, 0.9461, 0.1812], ["Nb", "2i", 0.1685, 0.686, 0.7978], ["Se", "2i", 0.1552, 0.3238, 0.9154], ["Se", "2i", 0.2059, 0.2121, 0.5115], ["O", "1a", 0, 0, 0], ["O", "2i", 0.0431, 0.8713, 0.8035], ["O", "2i", 0.0668, 0.8566, 0.3749], ["O", "2i", 0.1046, 0.7351, 0.1748], ["O", "2i", 0.1104, 0.7306, 0.611], ["O", "2i", 0.1487, 0.6212, 0.9903], ["O", "2i", 0.1942, 0.4753, 0.8047], ["O", "2i", 0.2386, 0.3626, 0.5392], ["O", "2i", 0.3729, 0.3238, 0.2034], ["O", "2i", 0.4672, 0.0738, 0.8079]], "relaxed_in": "r²SCAN", "starting_structure": "a guess, made by putting other elements into another crystal's structure, and relaxing or resizing it with learned potentials"}, "ground_state": {"method": "r²SCAN", "program": "our DFT code", "energy_above_hull_meV_per_atom": 0, "magnetic_order": "none"}, "run_times": {"this_property": ["Our DFT code, r²SCAN single point with density of states (29 atoms, 63 k-points, 504-point k-mesh for the density of states): 1.9 min on 16 vCPUs (AMD EPYC)."]}}